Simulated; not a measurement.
{"formula": "Sr2CuAtO6", "space_group": "I4/m", "property": "plasma frequency and Fermi velocity", "method": {"name": "r²SCAN+U (U = 3 eV on Cu)", "program": "The DFT code and BoltzTraP2 26.3.1", "known_error": "In our tests on 28 metals, its plasma frequencies missed the measured ones by 13% in the median and were mostly too high, most of all in the magnets Fe and FeSn, at 1.7 and 2.6 times the measured."}, "notes": ["BoltzTraP2 interpolated the bands from 2128 irreducible k-points. The sums over the Fermi surface are at 300 K, without spin–orbit coupling. The plasma frequency is Drude's, unscreened. All electrons are taken to have one mean free path λ, which isn't calculated. Correlations that make electrons heavier are left out.", "These figures depend on the U, and this method can leave a real Mott insulator metallic.", "These are the figures of the magnetic order that is given, and can change much with that order.", "The remaining notes are on the crystal's structure and ground state.", "Nearly all the compounds of At from which the hull is built are copies of like elements' compounds, so a missing competing phase is likelier than usual.", "Spin–orbit coupling, left out unless a result names it, is strong in At. In our r²SCAN tests it raised four astatides' formation energies by 0.2 eV per At atom, lowered KAtF₄'s by as much, and narrowed the astatides' gaps by up to 0.9 eV.", "r²SCAN+U can choose the wrong magnetic order, or give one to a crystal that really has none."], "caution": "Some of these results are doubtful; see the notes after them.", "values": {"plasma_frequency_eV": 0.74, "rms_fermi_velocity_1e5_m_per_s": 3.23, "resistivity_times_mean_free_path_1e-16_ohm_m2": 315, "lowest_plasma_frequency_eV": 0.53, "highest_plasma_frequency_eV": 1.04, "resistivity_times_mean_free_path_along_best_axis_1e-16_ohm_m2": 182, "resistivity_times_mean_free_path_along_worst_axis_1e-16_ohm_m2": 497}, "structure": {"cell": {"a": 5.599, "c": 8.6}, "sites": [["Sr", "4d", 0, 0.5, 0.25], ["Cu", "2a", 0, 0, 0], ["At", "2b", 0, 0, 0.5], ["O", "4e", 0, 0, 0.2599], ["O", "8h", 0.1903, 0.2977, 0]], "relaxed_in": "r²SCAN+U (U = 3 eV on Cu)", "starting_structure": "a guess, made by putting other elements into another crystal's structure, with its cell estimated from like compounds, by learned potentials and a fit to DFT's volumes"}, "ground_state": {"method": "r²SCAN+U", "program": "dft", "energy_above_hull_meV_per_atom": 7, "magnetic_order": "antiferromagnetic"}, "notes_on_the_results": {"notes": ["The plasma frequency is 0.53 eV in the ab plane and 1.04 along c, with a root mean square of 0.74. On their own k-mesh, these sums have 0.027 states per eV and atom at the Fermi level.", "The resistivity times λ is 497 × 10⁻¹⁶ Ω m² in the ab plane and 182 along c, with a harmonic mean of 315.", "In this method it has few carriers, whose number rests on a slight overlap of the bands, so these figures are only rough.", "The remaining notes are on the crystal's structure and ground state.", "The crystal comes out as a metal with its U, which suits insulators: a U favours moments, and an order of charges or orbitals that would open a gap can be missed."]}, "run_times": {"this_property": ["r²SCAN+U single point with band energies, 13 runs (20 atoms, 392 k-points, spin-polarised): from 71 s (bands at 114 k-points) to 4.1 min (bands at 532 k-points) on 16 vCPUs (Intel Xeon), summing to 32 min.", "BoltzTraP2, band interpolation and Boltzmann transport, 5 runs (20 atoms, 4 bands): from 2 s (296 irreducible k-points) to 39 s (2,128 irreducible k-points) on 4 vCPUs (Intel Xeon), summing to 51 s.", "Together these used 8.5 vCPU-hours."]}}